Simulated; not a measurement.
{"property": "how strain changes a point defect's energies", "host": "In0.5Ga0.5As ordered in (001) planes", "formula": "InGaAs2", "defect": "O on a site of As", "symbol": "O_As", "method": "Plane-wave PAW DFT, in a supercell of 256 sites with one k-point away from Γ, Gaussian smearing of 0.01 eV and no symmetry, at 0 K and without vibrations, dispersion or spin–orbit coupling. Each charge starts from its own lowest site, structure and spin, which a search of many sites, rebonded shapes and random moves had found in r²SCAN and HSE06, without strain. HSE06 relaxed the atoms to 0.005 eV/Å without strain, and to 0.01 at each strain of the series. DD-r²SCAN and r²SCAN each moved the atoms again, without strain. Each method has its own lattice and elastic constants, and its cutoff's middle is 510 eV in HSE06, 570 eV in DD-r²SCAN and 570 eV in r²SCAN. DD-r²SCAN is a dielectric-dependent global hybrid on r²SCAN, whose 8.0% of exact exchange is the inverse of r²SCAN's optical permittivity. Each relaxed cell was searched for lower electronic states. A strained one starts from the unstrained structure and magnetic order, so another form may come lower under strain. Dipoles come from the stress less the perfect supercell's, averaged over the defect's own symmetry. Charged formation energies have Kumagai and Oba's correction, with r²SCAN's static permittivity and its slope in the strain. Their dipoles take the band edge's own slope, in place of the program's estimated offset.", "known_error": "Against measurements, and as a share of their mean size, HSE06 missed the volumes of 12 dopants in Si, Ge, GaAs and diamond by 20% on average, the pressure shifts of 16 levels in Si, Ge, GaAs and InP by 19%, and the traceless dipoles of 6 defects in Si and diamond by 26%, with every clear sign right. Most of those levels' shifts are largely the band's own. No other host was checked, and so no oxide or nitride.", "definitions": "Strain and stress are positive in tension. The conventional cell's a lies along x and its b in the plane of x and y, and tensors are listed as xx, yy, zz, yz, xz and xy. The elastic dipole is minus the formation energy's slope in the strain, with the atoms' chemical potentials fixed. The relaxation volume is that energy's slope in the pressure, where 1 Å³ is 6.24 meV/GPa. It's the crystal's change of volume at a fixed number of sites. An atom's listed neighbours are only its nearest, and may leave out bonds that are over about a tenth longer. This ordered cell's [1 0 0] is zinc blende's [1 1 0]. A charged defect's values depend on where its electrons go, and have the Fermi level tied to the valence band's top unless they name the conduction band. Where a strain splits either edge, dipoles and slopes take its mean, while the series takes the highest valence state and the lowest conduction one. Under biaxial strain the crystal is a film on the named plane with a free face, and under uniaxial stress a bar along the named direction with free sides, both by linear elasticity. Slopes are for the printed orientation under each equivalent plane or direction. The series takes at each sign the one that lowers the energy most, as if the defect could turn. The values hold only for the printed form and its copies under the host's symmetry. Any form on an unlike site or along an unlike bond wasn't strained, though it can lie close in energy and have slopes of the other sign.", "notes": [], "host_crystal": {"space_group": "P-4m2", "a_b_c_Å": {"HSE06": [4.16, 4.16, 5.926], "DD-r²SCAN": [4.145, 4.145, 5.91], "r²SCAN": [4.153, 4.153, 5.922]}, "volume_per_atom_Å3": {"HSE06": 25.64, "DD-r²SCAN": 25.38, "r²SCAN": 25.54}, "bulk_modulus_GPa": {"HSE06": 64, "DD-r²SCAN": 66, "r²SCAN": 64}, "elastic_constants_in_HSE06_GPa": {"C11": 119, "C12": 24, "C13": 47, "C33": 100, "C44": 47, "C66": 25}, "band_gap_eV": {"HSE06": 0.61, "DD-r²SCAN": 0.67, "r²SCAN": 0.3}, "gap_under_pressure_meV_per_GPa": {"HSE06": 103.5, "DD-r²SCAN": 99.6, "r²SCAN": 96.0}, "dipole_to_add_per_unit_charge_for_the_conduction_band_in_HSE06_eV": [5.8, 5.8, 8.3, 0.0, 0.0, 0.0]}, "states": [{"charge": 1, "net_spin_μB": 0, "structure_in_HSE06": {"point_group_within_0.04_Å": "m", "in_words": "One O has 1 Ga at 1.93 Å and 2 In at 2.21 Å, and lies 0.68 Å from a site of As, which in the perfect crystal has 4 neighbours at a mean 2.56 Å. The host's other largest moves are Ga by 0.60 Å, Ga by 0.35 Å, In by 0.31 Å and In by 0.31 Å.", "nearest_atoms_Å": ["O 0.00 0.00 0.00", "Ga -1.36 0.00 1.37", "In 0.44 -1.84 -1.14", "In 0.44 1.84 -1.14", "Ga 3.19 0.00 2.01"]}, "Bader_charges_and_volumes_in_HSE06": "O -1.30 e and 18.9 Å³; the perfect host's As -0.83 e and 31.3 Å³; the perfect host's Ga +0.82 e and 17.1 Å³; the perfect host's In +0.84 e and 22.8 Å³", "elastic_dipole_eV": {"HSE06": [1.4, -7.7, -7.7, 0.0, 5.5, 0.0], "DD-r²SCAN": [1.1, -7.8, -8.0, 0.0, 5.3, 0.0], "r²SCAN": [1.1, -7.5, -7.7, 0.0, 5.1, 0.0]}, "relaxation_volume_Å3": {"HSE06": -11.5, "DD-r²SCAN": -11.7, "r²SCAN": -11.6}, "relaxation_volume_with_the_Fermi_level_at_the_conduction_band_Å3": {"HSE06": 5.1, "DD-r²SCAN": 4.2, "r²SCAN": 3.8}, "slopes_of_the_formation_energy": {"meV_per_%_of_biaxial_strain": {"(0 0 1)": {"HSE06": -10, "DD-r²SCAN": -9, "r²SCAN": -10}}, "meV_per_%_of_strain_under_uniaxial_stress": {"[1 0 0]": {"HSE06": -51, "DD-r²SCAN": -50, "r²SCAN": -49}, "[0 1 0]": {"HSE06": 41, "DD-r²SCAN": 41, "r²SCAN": 39}}}}], "agreement_of_the_methods": "Each of the defect's volumes and slopes has 3 methods. Of the 5 that aren't close to zero, they agree on every sign, and their range is a median 5% of the largest size.", "series_in_HSE06": {"hydrostatic_pressure": {"volume_change_%": [-1.5, 0.0, 1.5], "pressure_GPa": [1.0, 0.0, -0.92], "band_gap_eV": [0.708, 0.608, 0.509], "charge_+1": {"change_in_formation_energy_meV": [-72, 0, 66], "the_same_at_the_conduction_band_meV": [28, 0, -33], "mean_distance_from_O_to_its_1_nearest_Ga_Å": [1.928, 1.932, 1.935]}}, "biaxial_strain_on_(0 0 1)": {"strain_%": [-2.0, -1.0, 0.0, 1.0, 2.0], "stress_GPa": [-2.12, -1.02, 0.0, 0.96, 1.85], "volume_change_per_unit_strain": 1.05, "band_gap_eV": [0.675, 0.645, 0.608, 0.566, 0.484], "rise_of_the_valence_top_beyond_its_mean_slope_meV": [5, 0, 0, 3, 44], "what_spin–orbit_coupling_would_add_to_that_rise_meV": [0, 0, 0, 0, -11], "charge_+1": {"change_in_formation_energy_meV": [3, 5, 0, -12, 6], "the_same_at_the_conduction_band_meV": [70, 42, 0, -54, -118], "mean_distance_from_O_to_its_1_nearest_Ga_Å": [1.932, 1.932, 1.932, 1.932, 1.931]}}, "uniaxial_stress_along_[1 0 0]_unless_another_is_named": {"strain_%": [-1.0, 0.0, 1.0], "stress_GPa": [-0.99, 0.0, 0.95], "volume_change_per_unit_strain": 0.52, "band_gap_eV": [0.587, 0.608, 0.552], "rise_of_the_valence_top_beyond_its_mean_slope_meV": [39, 0, 37], "what_spin–orbit_coupling_would_add_to_that_rise_meV": [-29, 0, -25], "charge_+1": {"direction": ["[0 1 0]", null, "[1 0 0]"], "change_in_formation_energy_meV": [-4, 0, -18], "the_same_at_the_conduction_band_meV": [-25, 0, -74], "mean_distance_from_O_to_its_1_nearest_Ga_Å": [1.932, 1.932, 1.931]}}}, "run_times": ["HSE06 relaxation and search for lower states of the perfect supercell, in the DFT code (256 atoms): 148 s on one H200.", "HSE06 relaxation and search for lower states, in the DFT code (256 atoms): 146 s on one H200.", "HSE06 relaxations and searches for lower states under strain of the perfect supercell, in the DFT code, 4 runs (256 atoms): 276 to 542 s each on one H200.", "HSE06 relaxations and searches for lower states under strain, in the DFT code (256 atoms): 1,105 s on one H200.", "DD-r²SCAN relaxation and search for lower states of the perfect supercell, in the DFT code (256 atoms): 181 s on one H200.", "DD-r²SCAN relaxation and search for lower states, in the DFT code (256 atoms): 174 s on one H200.", "r²SCAN relaxation and search for lower states of the perfect supercell, in the DFT code (256 atoms): 407 s on 32 vCPUs (AMD EPYC).", "r²SCAN relaxation and search for lower states, in the DFT code (256 atoms): 654 s on 32 vCPUs (AMD EPYC)."]}